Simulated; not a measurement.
{"reaction": "Ir(acac)(cod) + AlI3 → Ir(cod)I + Al(acac)I2", "what": "Exchange of ligands in the gas: acac on Ir changes places with I on the Al of AlI3.", "abbreviations": {"acac": "acetylacetonate, C5H7O2", "cod": "1,5-cyclooctadiene, C8H12"}, "about": "One reaction of two uncharged molecules in the gas. The first is a precursor for atomic layer or chemical vapour deposition, a fragment of one or the product of its earlier exchanges, and the other a co-reactant, etchant, by-product or radical that it may meet. Such reactions run where doses overlap, and are only analogues of those on a surface. The reaction was listed by rule, so the same pair may react faster in another way, and its molecules may never have been made. Each is taken as a monomer, though some, such as BH3 and many of Al's, dimerise. Formulas show which atoms are joined, and no multiple bonds.", "method": {"program": "PySCF 2.15.1, in Gaussian basis sets with density fitting. Elements beyond Kr have scalar-relativistic core potentials, and lighter ones no relativity.", "search": "The learned potential OrbMol-v2 searched each molecule's shapes, conformers and spins. It sought the path from random guesses with the bonds half made, and by drawing the free molecules together, and followed each saddle down on both sides. Isomers of one complex are taken to interconvert freely.", "structures": "The lowest few forms of each molecule and the lowest path's saddles were relaxed in ωB97X-D3(BJ), in def2-TZVP with def2-SVP on C and H. So were that path's intermediates, and the reactants' complex and the deepest one where the potential binds them by over 34 kJ/mol, in one whole spin. That functional also gave the harmonic vibrations (by finite differences), the dipoles, the Mayer bond orders and the Hirshfeld charges, whose free atoms are spherical, spin-restricted Hartree–Fock ones.", "energies": "Single points on those structures in def2-TZVPD, with no counterpoise correction. ωB97M-V is the main method, and each molecule has the spin that is lowest in it. Open shells are unrestricted, and so is a singlet saddle, pair's complex or molecule with a partly filled d shell, where ωB97X-D3(BJ) finds that lower. Those states were tested for stability only in that functional, from which the others start. The d⁰ molecules of Cr, Ru and Os were tested too, unless a doubt says otherwise, but are taken as open shells only where all four functionals prefer that by 8 kJ/mol or more, since exact exchange favours it. Other singlet molecules are restricted and untested. r²SCAN has no exact exchange, and usually puts barriers too low. Spin–orbit coupling is left out, but for the levels of free O, OH and halogen atoms, which are from separate first-order PBE0 runs in our DFT code.", "thermal_terms": "Ideal gases at 1 bar, of rigid rotors with unscaled harmonic vibrations, each in one conformer. The entropy of modes under about 100 cm⁻¹ is damped by Grimme's formula. All the methods share these terms.", "rates": "Transition-state theory from the free reactants over each saddle, with Eckart's tunnelling. That is in series with their meeting, as hard spheres 5 Å across, and with the products' parting, by detailed balance with such a meeting (or for a single product, with its falling apart at kT/h). They're forward rates, in the limit of high pressure, with any complex in a steady state. An error of 10 kJ/mol changes one eightfold at 300 °C. The shared entropies' error can be tenfold too, and isn't in the spread."}, "known_errors": ["Against measurements on small molecules, ωB97M-V missed three of our five marks. Its reaction enthalpies are off by 7 kJ/mol on average (8%) in 27 cases with no transition metal, which passed, and by 20 (24%) in 14 with one, which missed. Its 16 rates of abstraction are off threefold on average, which passed. Its 12 other rates are off twentyfold, and their changes between like cases by 106%, which missed. The worst are its only two of transition metals: Ti(NMe2)4 with NH3 is ten million times too slow, for no known reason, and Fe(CO)4 with H2, which changes spin, 20,000 times too fast. Its 20 activation energies are off by 7 kJ/mol (42%), which missed. In that order CCSD(T), which lacks that Ti case, is off by 6%, 16%, elevenfold, eightfold and 21%. Four more cases have no calculated rate. Nearly all the rates are of silanes and germanes, and none is of Mo, W, Ru, Rh or Ir, nor of an exchange between centres, a silylation, an addition to an oxo or a transfer of O.", "In 47 random cases with a rate, most of them small, a separate search from other random starts gave one over ten times higher in 1 (2%), by 300,000 times, and over ten times lower in 2.", "DFT refines only the potential's lowest saddle for a stage, unless that fails. "], "molecules": {"Ir(acac)(cod)": {"spin": "singlet", "reacting_bonds": ["Ir–O 2.06 Å, order 0.44; summed over that group's 2 donor atoms, 0.87"], "charges_e": ["Ir +0.20"], "dipole_D": 1.87, "symmetry_number": 2}, "AlI3": {"spin": "singlet", "reacting_bonds": ["Al–I 2.43 Å, order 1.29"], "charges_e": ["Al +0.35"], "dipole_D": 0.01, "symmetry_number": 6}, "Ir(cod)I": {"spin": "singlet", "reacting_bonds": ["Ir–I 2.57 Å, order 0.88"], "charges_e": ["Ir +0.19"], "dipole_D": 5.0, "symmetry_number": 1}, "Al(acac)I2": {"spin": "singlet", "reacting_bonds": ["Al–O 1.80 Å, order 0.80; summed over that group's 2 donor atoms, 1.59"], "charges_e": ["Al +0.38"], "dipole_D": 7.44, "symmetry_number": 2}}, "reaction_enthalpy_at_298_K_kJ_mol": {"ωB97M-V": -93.1, "PW6B95-D3(BJ)": -99.1, "PBE0-D3(BJ)": -96.2, "r²SCAN-D4": -93.8, "range": "6.0 kJ/mol, 6% of their mean size", "signs": "agree"}, "of_which_zero_point_kJ_mol": -0.1, "reaction_entropy_at_298_K_J_mol_K": 18.5, "ωB97M-V_reaction_free_energy_at_1_bar_kJ_mol": {"100 °C": -99.9, "200 °C": -101.5, "300 °C": -103.0, "400 °C": -104.5}, "paths": [{"whole_spin": "singlet", "tries": 208, "path": "The lowest found. A lower one may exist.", "stages": [{"saddle_between": "the reactants' complex and an intermediate with both the old and the new bonds, by descents in DFT", "imaginary_mode_cm-1": "56i", "enthalpy_over_the_free_reactants_at_298_K_kJ_mol": {"ωB97M-V": -76.5, "PW6B95-D3(BJ)": -79.4, "PBE0-D3(BJ)": -75.0, "r²SCAN-D4": -61.1, "range": "18.3 kJ/mol, 25% of their mean size", "signs": "agree"}, "of_which_zero_point_kJ_mol": 4.4, "entropy_at_298_K_J_mol_K": -211.6, "parting": ["Ir–O 2.08 Å, order 0.32; summed over that group's 2 donor atoms, 0.61", "Al–I 2.59 Å, order 0.78"], "forming": ["Ir–I 2.74 Å, order 0.51", "Al–O 2.13 Å, order 0.33"], "other_bonds_between_the_two": ["Ir–Al 2.48 Å, order 0.50"], "charge_on_the_first_reactants_atoms_e": 0.2, "structure_Å": "Ir 0.00 0.00 0.00; C -4.18 -1.57 0.38; H -4.95 -0.82 0.13; H -4.48 -2.53 -0.07; H -4.11 -1.66 1.47; C -2.86 -1.10 -0.19; O -1.99 -0.74 0.62; C -2.74 -1.12 -1.62; H -3.61 -1.50 -2.16; C -1.67 -0.75 -2.42; C -1.77 -0.90 -3.91; H -1.94 0.08 -4.37; H -0.82 -1.28 -4.31; H -2.59 -1.58 -4.19; O -0.52 -0.28 -2.00; C 0.36 0.10 2.07; H -0.44 0.69 2.53; C 1.39 0.82 1.41; H 1.29 1.90 1.38; C 2.82 0.30 1.31; H 3.50 1.16 1.35; H 3.04 -0.31 2.20; C 3.07 -0.50 0.03; H 3.73 -1.37 0.21; H 3.58 0.13 -0.71; C 1.77 -1.00 -0.58; H 1.80 -1.14 -1.67; C 0.88 -1.87 0.14; H 0.31 -2.59 -0.45; C 1.16 -2.28 1.59; H 2.25 -2.33 1.75; H 0.78 -3.30 1.75; C 0.50 -1.32 2.60; H -0.52 -1.68 2.81; H 1.04 -1.32 3.56; Al 0.55 1.56 -1.85; I 2.70 2.78 -1.44; I 0.08 2.21 -4.21; I -1.27 2.42 -0.22"}, {"saddle_between": "an intermediate with both the old and the new bonds and the products' complex, by descents in DFT", "imaginary_mode_cm-1": "50i", "enthalpy_over_the_free_reactants_at_298_K_kJ_mol": {"ωB97M-V": -128.1, "PW6B95-D3(BJ)": -134.6, "PBE0-D3(BJ)": -124.0, "r²SCAN-D4": -106.6, "range": "28.0 kJ/mol, 23% of their mean size", "signs": "agree"}, "of_which_zero_point_kJ_mol": 3.1, "entropy_at_298_K_J_mol_K": -206.0, "parting": ["Ir–O 2.18 Å, order 0.25", "Al–I 2.58 Å, order 0.84"], "forming": ["Ir–I 2.72 Å, order 0.46", "Al–O 1.76 Å, order 0.89; summed over that group's 2 donor atoms, 0.99"], "other_bonds_between_the_two": ["Ir–I 2.94 Å, order 0.30"], "charge_on_the_first_reactants_atoms_e": 0.05, "structure_Å": "Ir 0.00 0.00 0.00; C -2.82 2.00 -0.82; H -3.71 2.57 -0.53; H -2.56 2.26 -1.86; H -1.96 2.28 -0.18; C -3.04 0.52 -0.70; O -2.05 -0.26 -0.71; C -4.36 0.02 -0.58; H -5.19 0.71 -0.74; C -4.65 -1.29 -0.23; C -6.07 -1.78 -0.18; H -6.79 -1.01 -0.47; H -6.16 -2.65 -0.86; H -6.29 -2.14 0.83; O -3.78 -2.18 0.11; C 0.39 1.32 -1.57; H -0.52 1.45 -2.17; C 1.10 0.10 -1.79; H 0.66 -0.58 -2.53; C 2.60 -0.04 -1.60; H 3.10 0.92 -1.84; H 2.99 -0.77 -2.33; C 2.95 -0.50 -0.17; H 3.01 -1.60 -0.15; H 3.95 -0.12 0.13; C 1.89 -0.09 0.83; H 1.88 -0.70 1.74; C 1.38 1.25 0.96; H 1.01 1.53 1.95; C 1.90 2.41 0.12; H 2.95 2.22 -0.16; H 1.91 3.33 0.73; C 1.02 2.62 -1.12; H 1.59 3.08 -1.95; H 0.21 3.32 -0.88; Al -2.20 -2.29 0.90; I -1.36 -0.33 2.34; I -0.20 -2.89 -0.48; I -2.58 -4.11 2.56"}], "lowest_complexes_found": [{"what": "the products' complex", "enthalpy_over_the_free_reactants_at_298_K_kJ_mol": {"ωB97M-V": -249.6, "PW6B95-D3(BJ)": -266.0, "PBE0-D3(BJ)": -247.6, "r²SCAN-D4": -230.4, "range": "35.6 kJ/mol, 14% of their mean size", "signs": "agree"}, "entropy_at_298_K_J_mol_K": -197.4, "parting": ["Ir–O 3.46 Å, order 0.00", "Al–I 3.12 Å, order 0.21"], "forming": ["Ir–I 2.60 Å, order 0.78", "Al–O 1.81 Å, order 0.82; summed over that group's 2 donor atoms, 1.60"], "other_bonds_between_the_two": ["Ir–Al 2.49 Å, order 0.64", "Ir–I 2.62 Å, order 0.71"], "charge_on_the_first_reactants_atoms_e": 0.15}, {"what": "an intermediate with both the old and the new bonds", "enthalpy_over_the_free_reactants_at_298_K_kJ_mol": {"ωB97M-V": -142.1, "PW6B95-D3(BJ)": -145.6, "PBE0-D3(BJ)": -139.2, "r²SCAN-D4": -126.1, "range": "19.5 kJ/mol, 14% of their mean size", "signs": "agree"}, "entropy_at_298_K_J_mol_K": -184.4, "parting": ["Ir–O 2.12 Å, order 0.32", "Al–I 2.58 Å, order 0.81"], "forming": ["Ir–I 2.68 Å, order 0.48", "Al–O 1.75 Å, order 0.87"], "charge_on_the_first_reactants_atoms_e": 0.11}]}], "rates": {"°C": [100, 200, 300, 400], "log10_rate_constant_cm3_per_molecule_and_s": {"ωB97M-V": [-9.8, -9.8, -10.5, -11.4], "PW6B95-D3(BJ)": [-9.8, -9.8, -10.3, -11.2], "PBE0-D3(BJ)": [-9.8, -9.9, -10.6, -11.5], "r²SCAN-D4": [-9.9, -10.8, -11.8, -12.6], "range": [0.1, 1.0, 1.5, 1.4]}, "ωB97M-V_log10_chance_per_collision": [0.0, -0.1, -0.8, -1.7], "ωB97M-V_limited_at_300_°C_by": "a saddle", "ωB97M-V_tunnelling_factor_at_the_highest_saddle": [1.0, 1.0, 1.0, 1.0]}, "doubts": ["Some of these results are doubtful; see the notes after them."], "notes_on_the_results": {"doubts": ["Its highest saddle lies below the free reactants in electronic energy, where transition-state theory overstates the rate. No barrier was sought on the way into the complex before it.", "At 100 °C and 1 bar a complex's free energy in ωB97M-V is 75 kJ/mol under both the free reactants' and the products'. So once collisions have cooled it the pair can be held there, and the products may come far more slowly than this rate, which counts only free reactants."]}, "run_times": ["search over shapes, conformers and spins, with the learned potential OrbMol-v2 (35 atoms): 185 s on 16 vCPUs (AMD EPYC).", "ωB97X-D3(BJ) relaxations and vibrations, and single points in four functionals, in PySCF (35 atoms): 6,619 s on 16 vCPUs (AMD EPYC).", "search over shapes, conformers and spins, with the learned potential OrbMol-v2, 3 runs (4 to 22 atoms): 13 to 54 s each on 4 vCPUs (AMD EPYC, Intel Xeon).", "ωB97X-D3(BJ) relaxations and vibrations, and single points in four functionals, in PySCF, 3 runs (4 to 22 atoms): 127 to 3,077 s each on 8 vCPUs (AMD EPYC, Intel Xeon).", "search for a reaction's path, with the learned potential OrbMol-v2, 2 runs (39 atoms): 3,356 to 3,746 s each on 16 vCPUs (AMD EPYC).", "ωB97X-D3(BJ) saddle search and vibrations, and single points in four functionals, in PySCF, 2 runs (39 atoms): 39,574 to 41,790 s each on 32 vCPUs (AMD EPYC, Intel Xeon).", "ωB97X-D3(BJ) relaxation of a complex, its vibrations, and single points in four functionals, in PySCF, 3 runs (39 atoms): 13,118 to 26,677 s each on 32 vCPUs (AMD EPYC)."]}